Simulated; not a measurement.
{"guest": "N", "face": "NiSi₂(111)", "about": "N on the face and between the atoms under it. That bears on whether it gathers at the face of a growing film of NiSi2, or is buried in it. The face was cut from the crystal with a = 5.44 Å, with Si outermost.", "coverage": "5 N atoms in the cell, or 9.8 on each nm²", "method": "Plane-wave PAW DFT in VASP 6.6.1, with its usual datasets at 450 eV. rev-vdW-DF2 made the structures, from the proposals of the learned potential PET-MAD. RPBE, BEEF-vdW and r²SCAN+rVV10 are single points on those, with all lengths scaled to each one's own lattice. The face is an ideal one, in a small cell with no other defect, and energies are electronic unless they say otherwise. The slab is Ni16Si32, 10.9 Å thick with its lowest 16 atoms held, in a cell of 0.51 nm² by 24.5 Å. Its k-mesh is 3×3 for structures and 5×5 for energies, which are extrapolated from a Gaussian smearing of 0.2 eV, and have a dipole correction. The slab's runs have no spin, and each state was tested for a magnet from one start in rev-vdW-DF2. Against rev-vdW-DF2's, lengths are +0.8% in RPBE, +0.3% in BEEF-vdW, -1.0% in r²SCAN+rVV10. A depth is measured from the surface that a ball of radius 4 Å traces as it rolls over the film's nuclei. An atom is on the face where that is negative, shallow down to 2.58 Å, and deep from there to 5.16 Å.", "search": "PET-MAD relaxed 64 layers on the lone atom's sites, and DFT 4 of them.", "outcome": "No layer was found that both stays on the face as separate atoms and leaves the film's atoms on their sites, so no guest was taken under. In rev-vdW-DF2 the starts ended 1 with one of the film's atoms moved by over 1.5 Å and 3 with one of the layer's guests under the face. In the lowest, the guests' depths are -1.0, -0.9, -0.8, -0.7 and -0.7 Å, and a film atom has moved by 1.7 Å.", "run_times": ["rev-vdW-DF2 single points on a crystal at several volumes in VASP (3 atoms): 471 s on 16 vCPUs (AMD EPYC).", "RPBE single points on a crystal at several volumes in VASP (3 atoms): 51 s on 16 vCPUs (AMD EPYC).", "BEEF-vdW single points on a crystal at several volumes in VASP (3 atoms): 430 s on 16 vCPUs (AMD EPYC).", "r²SCAN+rVV10 single points on a crystal at several volumes in VASP (3 atoms): 172 s on 16 vCPUs (AMD EPYC).", "a search with the learned potential PET-MAD, 2 runs (48 to 53 atoms): 31 to 377 s each on 16 vCPUs (AMD EPYC).", "rev-vdW-DF2 relaxation of a slab in VASP, with the learned potential PET-MAD choosing the steps, 6 runs (48 to 53 atoms): 324 to 601 s each on 16 vCPUs (AMD EPYC, Intel Xeon).", "rev-vdW-DF2 single point on a slab in VASP, with Bader's charges by critic2 (48 atoms): 316 s on 16 vCPUs (AMD EPYC).", "RPBE, BEEF-vdW and r²SCAN+rVV10 single points on a slab in VASP (48 atoms): 1,618 s on 16 vCPUs (AMD EPYC).", "rev-vdW-DF2 test for spin in VASP (48 atoms): 600 s on 16 vCPUs (AMD EPYC).", "rev-vdW-DF2 relaxation of a molecule, and its single points in four functionals, in VASP, 2 runs (2 to 4 atoms): 132 to 197 s each on 16 vCPUs (AMD EPYC, Intel Xeon)."]}